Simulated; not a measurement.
{"formula": "Ba3Rh2ZrO9", "space_group": "P6_3/mmc", "property": "phonon spectrum", "method": {"name": "harmonic phonons by finite displacements in r²SCAN", "program": "The DFT code for the forces and phonopy 4.13 for the interpolation, with our own scripts for the force constants and sums", "known_error": "In our tests on crystals that r²SCAN makes magnetic metals, the highest optical frequency at Γ, without any longitudinal shift, was typically 4% from the measured one and at worst 19% (12 crystals), but it gave a stable ferromagnet (hcp Co) a large imaginary mode in two programs."}, "notes": ["The force constants are from frozen waves at 4 distinct wavevectors, on a superlattice that is at least 11 Å across. The softest waves were calculated again with more k-points.", "The electrons are smeared by 0.15 eV, which weakens any anomaly that comes from the Fermi surface.", "The sums over the modes are given whether or not the crystal survives to each temperature, and leave out anharmonicity, thermal expansion, the electrons' part and the spins' part.", "The k-points can move a metal's low modes far: in our tests a denser mesh raised one by half in one metal, and made a large imaginary one real in another.", "The spectrum is that of this magnetic state, and weak moments that the real metal lacks could hide an instability.", "An instability that the Fermi surface causes between the calculated wavevectors could be missed, as could a weak one to a uniform strain.", "The Debye temperature is that of a Debye spectrum with the same mean frequency, and can lie far from the usual one, which rests on the sound waves.", "The dispersion's lines are in the reciprocal axes of the conventional cell, and run from Γ up to the wave that doubles the primitive cell. A point with * is interpolated, which is least sure for the lowest branches, and can make a real mode imaginary.", "The remaining notes are on the crystal's structure and ground state.", "Without a U, r²SCAN can turn an insulating oxide or halide with moments into a metal.", "r²SCAN can give a metal moments that are too large, or that the real one lacks, and can choose the wrong order."], "caution": "Some of these results are doubtful; see the notes after them.", "values": {"has_imaginary_modes": false, "highest_frequency_cm-1": 788, "optical_frequencies_at_gamma_cm-1": [59, 59, 70, 70, 78, 81, 84, 89, 89, 89, 98, 98, 106, 109, 110, 110, 119, 121, 121, 125, 125, 126, 126, 142, 142, 161, 171, 171, 178, 180, 190, 209, 209, 249, 249, 249, 249, 250, 250, 275, 275, 278, 278, 290, 290, 290, 293, 308, 308, 318, 318, 324, 329, 329, 339, 339, 360, 360, 362, 363, 363, 367, 398, 424, 424, 427, 427, 463, 475, 522, 522, 525, 525, 540, 540, 558, 565, 565, 569, 579, 579, 598, 598, 606, 607, 786, 788], "frequencies_at_zone_boundary_cm-1": {"A": [33, 33, 33, 33, 61, 61, 81, 81, 81, 81, 86, 86, 96, 96, 106, 106, 106, 106, 120, 120, 120, 120, 120, 120, 135, 135, 135, 135, 140, 140, 191, 191, 191, 191, 224, 224, 227, 227, 250, 250, 250, 250, 276, 276, 276, 276, 300, 300, 302, 302, 304, 304, 304, 304, 337, 337, 337, 337, 337, 337, 361, 361, 361, 361, 388, 388, 425, 425, 425, 425, 470, 470, 524, 524, 524, 524, 550, 550, 550, 550, 562, 562, 592, 592, 592, 592, 606, 606, 787, 787], "M": [69, 70, 70, 71, 77, 82, 86, 93, 93, 94, 94, 96, 96, 97, 100, 102, 111, 115, 118, 121, 132, 134, 136, 137, 146, 162, 171, 178, 183, 196, 196, 210, 211, 215, 217, 221, 226, 230, 242, 242, 250, 256, 268, 273, 278, 279, 282, 290, 292, 300, 317, 321, 324, 325, 326, 328, 333, 334, 339, 344, 360, 370, 370, 385, 387, 390, 425, 426, 429, 440, 460, 463, 515, 520, 538, 540, 546, 550, 558, 562, 562, 566, 567, 582, 586, 587, 594, 596, 770, 771], "L": [69, 69, 71, 71, 79, 79, 89, 89, 94, 94, 94, 94, 98, 98, 100, 100, 111, 111, 122, 122, 125, 125, 140, 140, 157, 157, 179, 179, 190, 190, 205, 205, 208, 208, 208, 208, 240, 240, 243, 243, 248, 248, 272, 272, 278, 278, 292, 292, 298, 298, 310, 310, 312, 312, 335, 335, 340, 340, 343, 343, 362, 362, 376, 376, 390, 390, 425, 425, 435, 435, 462, 462, 518, 518, 545, 545, 546, 546, 552, 552, 562, 562, 584, 584, 586, 586, 592, 592, 771, 771]}, "dispersion_cm-1": {"(ζ, 0, 0)": {"ζ = 0": [0, 0, 0, 59, 59, 71, 71, 78, 81, 84, 89, 89, 89, 98, 98, 106, 109, 110, 110, 119, 121, 121, 125, 125, 126, 126, 142, 142, 161, 171, 171, 178, 180, 190, 209, 209, 249, 249, 249, 249, 250, 250, 275, 275, 278, 278, 290, 290, 290, 293, 307, 308, 318, 318, 324, 329, 329, 339, 339, 360, 360, 362, 363, 363, 367, 398, 424, 424, 427, 427, 463, 475, 522, 522, 525, 525, 540, 540, 558, 565, 565, 569, 579, 579, 598, 598, 606, 607, 786, 788], "ζ = 1/4*": [47, 49, 67, 71, 75, 75, 77, 83, 86, 91, 92, 97, 98, 98, 104, 105, 106, 108, 111, 124, 124, 131, 135, 136, 140, 146, 152, 155, 160, 165, 180, 205, 205, 205, 215, 220, 221, 242, 243, 248, 251, 256, 272, 275, 277, 283, 292, 293, 294, 295, 309, 311, 311, 314, 328, 332, 333, 337, 351, 352, 357, 357, 360, 379, 382, 397, 425, 426, 427, 430, 462, 471, 519, 523, 532, 536, 539, 553, 554, 559, 562, 565, 571, 582, 593, 597, 597, 603, 778, 779], "ζ = 1/2": [69, 70, 70, 71, 77, 82, 86, 93, 93, 94, 94, 96, 96, 97, 100, 102, 111, 115, 118, 121, 132, 134, 136, 137, 146, 162, 171, 178, 183, 196, 196, 210, 211, 215, 217, 221, 226, 230, 242, 242, 250, 256, 268, 273, 278, 279, 282, 290, 292, 300, 317, 321, 324, 325, 326, 328, 333, 334, 339, 344, 360, 370, 370, 385, 387, 390, 425, 426, 429, 440, 460, 463, 515, 520, 538, 540, 546, 550, 558, 562, 562, 566, 567, 582, 586, 587, 594, 596, 770, 771]}, "(ζ, ζ, 0)": {"ζ = 0": [0, 0, 0, 59, 59, 71, 71, 78, 81, 84, 89, 89, 89, 98, 98, 106, 109, 110, 110, 119, 121, 121, 125, 125, 126, 126, 142, 142, 161, 171, 171, 178, 180, 190, 209, 209, 249, 249, 249, 249, 250, 250, 275, 275, 278, 278, 290, 290, 290, 293, 307, 308, 318, 318, 324, 329, 329, 339, 339, 360, 360, 362, 363, 363, 367, 398, 424, 424, 427, 427, 463, 475, 522, 522, 525, 525, 540, 540, 558, 565, 565, 569, 579, 579, 598, 598, 606, 607, 786, 788], "ζ = 1/3*": [70, 70, 71, 71, 82, 82, 87, 89, 93, 94, 95, 95, 95, 95, 101, 106, 106, 117, 122, 122, 123, 153, 154, 154, 165, 174, 174, 183, 183, 193, 193, 193, 205, 205, 205, 205, 240, 240, 251, 251, 256, 256, 256, 269, 283, 291, 297, 297, 297, 297, 313, 313, 320, 322, 331, 334, 334, 338, 347, 347, 350, 352, 378, 378, 387, 387, 423, 427, 436, 436, 459, 459, 524, 527, 539, 539, 542, 545, 545, 561, 562, 562, 580, 580, 589, 589, 592, 592, 768, 771], "ζ = 1/2": [69, 70, 70, 71, 77, 82, 86, 93, 93, 94, 94, 96, 96, 97, 100, 102, 111, 115, 118, 121, 132, 134, 136, 137, 146, 162, 171, 178, 183, 196, 196, 210, 211, 215, 217, 221, 226, 230, 242, 242, 250, 256, 268, 273, 278, 279, 282, 290, 292, 300, 317, 321, 324, 325, 326, 328, 333, 334, 339, 344, 360, 370, 370, 385, 387, 390, 425, 426, 429, 440, 460, 463, 515, 520, 538, 540, 546, 550, 558, 562, 562, 566, 567, 582, 586, 587, 594, 596, 770, 771]}, "(0, 0, ζ)": {"ζ = 0": [0, 0, 0, 59, 59, 71, 71, 78, 81, 84, 89, 89, 89, 98, 98, 106, 109, 110, 110, 119, 121, 121, 125, 125, 126, 126, 142, 142, 161, 171, 171, 178, 180, 190, 209, 209, 249, 249, 249, 249, 250, 250, 275, 275, 278, 278, 290, 290, 290, 293, 307, 308, 318, 318, 324, 329, 329, 339, 339, 360, 360, 362, 363, 363, 367, 398, 424, 424, 427, 427, 463, 475, 522, 522, 525, 525, 540, 540, 558, 565, 565, 569, 579, 579, 598, 598, 606, 607, 786, 788], "ζ = 1/4*": [16, 16, 35, 49, 49, 73, 76, 76, 83, 86, 86, 87, 88, 101, 101, 106, 109, 109, 109, 120, 120, 123, 123, 124, 129, 129, 140, 140, 141, 160, 178, 178, 200, 204, 204, 207, 242, 242, 249, 249, 250, 250, 275, 275, 278, 278, 294, 295, 295, 296, 305, 306, 313, 313, 328, 332, 332, 339, 339, 351, 360, 360, 362, 362, 378, 395, 424, 424, 427, 427, 465, 473, 523, 523, 525, 525, 543, 543, 559, 559, 559, 567, 585, 585, 597, 597, 606, 607, 786, 788], "ζ = 1/2": [33, 33, 33, 33, 61, 61, 81, 81, 81, 81, 86, 86, 96, 96, 106, 106, 106, 106, 120, 120, 120, 120, 120, 120, 135, 135, 135, 135, 140, 140, 191, 191, 191, 191, 224, 224, 227, 227, 250, 250, 250, 250, 276, 276, 276, 276, 300, 300, 302, 302, 304, 304, 304, 304, 337, 337, 337, 337, 337, 337, 361, 361, 361, 361, 388, 388, 425, 425, 425, 425, 470, 470, 524, 524, 524, 524, 550, 550, 550, 550, 562, 562, 592, 592, 592, 592, 606, 606, 787, 787]}}, "density_of_states": {"bin_width_cm-1": 40, "percent_of_modes": [0, 6, 15, 8, 6, 7, 8, 9, 9, 5, 4, 2, 0, 8, 8, 1, 0, 0, 0, 2]}, "mean_frequency_cm-1": 300, "mean_frequency_by_element_cm-1": {"Ba": 95, "Rh": 265, "Zr": 220, "O": 385}, "debye_temperature_of_the_mean_frequency_K": 575, "widest_gap_cm-1": 161, "branch_groups": [{"branches": 66, "range_cm-1": [0, 398], "kinetic_energy_percent": {"O": 48, "Ba": 27, "Rh": 15}}, {"branches": 4, "range_cm-1": [423, 440], "kinetic_energy_percent": {"O": 94}}, {"branches": 2, "range_cm-1": [458, 475], "kinetic_energy_percent": {"O": 78, "Rh": 21}}, {"branches": 16, "range_cm-1": [515, 607], "kinetic_energy_percent": {"O": 93}}, {"branches": 2, "range_cm-1": [768, 788], "kinetic_energy_percent": {"O": 97}}], "zero_point_energy_meV_per_atom": 55.8, "vibrational_free_energy_meV_per_atom": {"50 K": 55, "100 K": 53, "200 K": 41, "298 K": 21, "600 K": -79, "1000 K": -269}, "vibrational_entropy_J_per_K_mol_atoms": {"50 K": 2.0, "100 K": 6.8, "200 K": 16.1, "298 K": 23.6, "600 K": 39.1, "1000 K": 51.4}, "isochoric_heat_capacity_J_per_K_mol_atoms": {"50 K": 4.3, "100 K": 9.8, "200 K": 17.0, "298 K": 20.4, "600 K": 23.6, "1000 K": 24.4}, "isochoric_specific_heat_at_298_K_J_per_g_K": 0.359, "mean_on_site_force_constant_N_per_m": {"Ba": 81, "Rh": 549, "Zr": 290, "O": 164}, "rms_displacement_along_one_axis_at_298_K_Å": {"Ba": 0.086, "Rh": 0.054, "Zr": 0.058, "O": 0.086}, "rms_displacement_along_one_axis_at_0_K_Å": {"Ba": 0.037, "Rh": 0.029, "Zr": 0.032, "O": 0.059}, "rms_displacement_by_axis_at_298_K_Å": {"Ba": {"c": 0.093, "perpendicular to c": 0.082}, "Rh": {"c": 0.052, "perpendicular to c": 0.056}, "Zr": {"c": 0.056, "perpendicular to c": 0.059}, "O": {"c": 0.085, "perpendicular to c": 0.086}}}, "structure": {"cell": {"a": 5.799, "c": 14.375}, "sites": [["Ba", "2b", 0, 0, 0.25], ["Ba", "4f", "1/3", "2/3", 0.0928], ["Rh", "4f", "1/3", "2/3", 0.6606], ["Zr", "2a", 0, 0, 0], ["O", "6h", 0.5131, 0.0262, 0.25], ["O", "12k", 0.1696, 0.3392, 0.5826]], "relaxed_in": "r²SCAN", "starting_structure": "a guess, made by putting other elements into another crystal's structure, and relaxing or resizing it with learned potentials"}, "ground_state": {"method": "r²SCAN", "program": "dft", "energy_above_hull_meV_per_atom": 0, "magnetic_order": "ferromagnetic"}, "notes_on_the_results": {"notes": ["The zone's boundary is listed only where a wave doubles the cell. The softest mode there has 50% of its kinetic energy on Ba, 21% on Rh, 18% on O and 12% on Zr, and moves the atoms mostly perpendicular to c.", "It's calculated as a metal, without LO–TO splitting, so if the real crystal has a gap, the top of each band of modes may be too low.", "The forces are those of its calculated ferromagnetic order at 0 K.", "The remaining notes are on the crystal's structure and ground state.", "The Rh ions lie on a symmetry axis and, by a rough count from the net moment, may have their d level partly filled, and no run started from a Jahn–Teller distortion that alternates from ion to ion. So r²SCAN could have missed a gap that needs such a distortion, or an order of the orbitals or charges.", "The ground state's Fermi level lies about 0.5 eV below a gap of about 1.6 eV, with 4 holes between them for every 30 atoms.", "The ground state leaves out spin–orbit coupling, which is strong on Rh, and can change or remove the moments, and with them the order and any gap."]}, "run_times": {"this_property": ["r²SCAN single point, 57 runs (spin-polarised): from 42 s (30 atoms, 192 k-points) to 8.3 min (60 atoms, 200 k-points) on 16 vCPUs (AMD EPYC), summing to 3.6 h.", "phonopy, phonon spectrum and thermal properties from given force constants (30 atoms): 3 s on 4 vCPUs (AMD EPYC).", "phonopy, phonon density of states from given force constants (30 atoms): 2 s on 4 vCPUs (AMD EPYC).", "phonopy, phonon dispersion from given force constants (30 atoms): 2 s on 4 vCPUs (AMD EPYC).", "Together these used 57 vCPU-hours."]}}